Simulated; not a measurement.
{"series": "Wet etching by F⁻, with 3 further water molecules: Si(OH)₃ bound to SiH₃ through a bridge", "what_changes": "the bridge", "about": "These values are gathered from the members' own records, and the series may have further members that aren't given here. A pair of members is compared in the methods that have both. The methods disagree on it if two put it in opposite orders, each by more than any stated margin, and it's otherwise too close to tell if one is within that margin. Signs are counted likewise. A percentage is null where the mean size is within the margin. Agreement between methods doesn't show that they're right.", "quantities": [{"quantity": "the free-energy barrier at 25 °C, in kJ/mol, as the largest rise from the separate reactants, their complex or an intermediate", "methods_and_checks": ["Each cluster is a free molecule, whose name gives the bond that breaks after a dash, or as atoms 1 and 2 of its SMILES, and one step's rate isn't a film's etch rate. The functionals' values are def2-TZVPD single points by PySCF 2.15.1, in SMD water unless another continuum is named, on B3LYP-D4's structures, which a learned potential proposed, and with B3LYP-D4's vibrations. Any CCSD(T) is Psi4 1.11's DLPNO, with MP2's correction to the basis limit and ωB97M-V's solvation. The separate reactants are the cluster alone, and the etchant with its waters, each at 1 mol/L but for water, which is pure. Every method's barrier is along the path whose top is the lowest found by ωB97M-V, though it may start from a minimum beside that path, and every method's highest free energy is on that same path, which needn't be the lowest by the other methods. These calculations missed their check against measurements. ωB97M-V's barriers are 13 kJ/mol (17%) off on average for molecules in water, and order 49 of 53 clearly different pairs rightly, but its differences are about as far off as the measured ones are large. Against films' etch rates it's 27 kJ/mol (30%) off for Si, Ge and their compounds, and 44 (54%) too low for metals' oxides. It orders only 24 of 35 clear pairs of films rightly, and wrongly makes nitride faster than silica in dilute HF, and Ge slower than Si in H₂O₂."], "members": [{"member": "Si(OH)₃–OSiH₃", "note": "Associative.", "ωB97M-V": 57.1, "PBE0-D3(BJ)": 58.0, "r²SCAN-D4": 48.9, "LC-ωPBE-D3(BJ)": 68.0, "CCSD(T)": 59.6, "ωB97M-V in C-PCM": 52.3}, {"member": "Si(OH)₃–NHSiH₃", "note": "Associative.", "ωB97M-V": 64.8, "PBE0-D3(BJ)": 60.4, "r²SCAN-D4": 48.3, "LC-ωPBE-D3(BJ)": 68.7, "CCSD(T)": 68.8, "ωB97M-V in C-PCM": 61.1}, {"member": "Si(OH)₃–N(SiH₃)₂", "note": "Associative.", "ωB97M-V": 80.1, "PBE0-D3(BJ)": 80.5, "r²SCAN-D4": 68.7, "LC-ωPBE-D3(BJ)": 83.6, "CCSD(T)": 86.2, "ωB97M-V in C-PCM": 73.8}, {"member": "Si(OH)₃–CH₂SiH₃", "note": "Associative.", "ωB97M-V": 136.3, "PBE0-D3(BJ)": 135.0, "r²SCAN-D4": 125.7, "LC-ωPBE-D3(BJ)": 155.9, "CCSD(T)": 136.8, "ωB97M-V in C-PCM": 125.6}], "agreement": {"margin": 4.0, "all methods": {"on_each_member's_sign": {"agree": 4, "disagree": 0}, "on_each_pair's_order": {"agree": 5, "disagree": 0, "too_close_to_tell": 1}}, "PBE0-D3(BJ) against ωB97M-V": {"on_each_member's_sign": {"agree": 4, "disagree": 0}, "on_each_pair's_order": {"agree": 5, "disagree": 0, "too_close_to_tell": 1}, "mean_difference": -1.1, "mean_absolute_difference_as_percent_of_the_mean_size": 2.1, "mean_absolute_difference_in_changes_between_members_as_percent_of_their_mean_size": 7.0}, "r²SCAN-D4 against ωB97M-V": {"on_each_member's_sign": {"agree": 4, "disagree": 0}, "on_each_pair's_order": {"agree": 5, "disagree": 0, "too_close_to_tell": 1}, "mean_difference": -11.7, "mean_absolute_difference_as_percent_of_the_mean_size": 13.8, "mean_absolute_difference_in_changes_between_members_as_percent_of_their_mean_size": 10.2}, "LC-ωPBE-D3(BJ) against ωB97M-V": {"on_each_member's_sign": {"agree": 4, "disagree": 0}, "on_each_pair's_order": {"agree": 5, "disagree": 0, "too_close_to_tell": 1}, "mean_difference": 9.47, "mean_absolute_difference_as_percent_of_the_mean_size": 11.2, "mean_absolute_difference_in_changes_between_members_as_percent_of_their_mean_size": 21.9}, "CCSD(T) against ωB97M-V": {"on_each_member's_sign": {"agree": 4, "disagree": 0}, "on_each_pair's_order": {"agree": 6, "disagree": 0}, "mean_difference": 3.28, "mean_absolute_difference_as_percent_of_the_mean_size": 3.9, "mean_absolute_difference_in_changes_between_members_as_percent_of_their_mean_size": 7.2}, "ωB97M-V in C-PCM against ωB97M-V": {"on_each_member's_sign": {"agree": 4, "disagree": 0}, "on_each_pair's_order": {"agree": 6, "disagree": 0}, "mean_difference": -6.38, "mean_absolute_difference_as_percent_of_the_mean_size": 7.5, "mean_absolute_difference_in_changes_between_members_as_percent_of_their_mean_size": 8.9}}}, {"quantity": "the path's highest free energy above the separate reactants at 25 °C, in kJ/mol", "methods_and_checks": ["Each cluster is a free molecule, whose name gives the bond that breaks after a dash, or as atoms 1 and 2 of its SMILES, and one step's rate isn't a film's etch rate. The functionals' values are def2-TZVPD single points by PySCF 2.15.1, in SMD water unless another continuum is named, on B3LYP-D4's structures, which a learned potential proposed, and with B3LYP-D4's vibrations. Any CCSD(T) is Psi4 1.11's DLPNO, with MP2's correction to the basis limit and ωB97M-V's solvation. The separate reactants are the cluster alone, and the etchant with its waters, each at 1 mol/L but for water, which is pure. Every method's barrier is along the path whose top is the lowest found by ωB97M-V, though it may start from a minimum beside that path, and every method's highest free energy is on that same path, which needn't be the lowest by the other methods. These calculations missed their check against measurements. ωB97M-V's barriers are 13 kJ/mol (17%) off on average for molecules in water, and order 49 of 53 clearly different pairs rightly, but its differences are about as far off as the measured ones are large. Against films' etch rates it's 27 kJ/mol (30%) off for Si, Ge and their compounds, and 44 (54%) too low for metals' oxides. It orders only 24 of 35 clear pairs of films rightly, and wrongly makes nitride faster than silica in dilute HF, and Ge slower than Si in H₂O₂."], "members": [{"member": "Si(OH)₃–OSiH₃", "ωB97M-V": 57.1, "PBE0-D3(BJ)": 58.0, "r²SCAN-D4": 47.3, "LC-ωPBE-D3(BJ)": 68.0, "CCSD(T)": 59.6, "ωB97M-V in C-PCM": 52.3}, {"member": "Si(OH)₃–NHSiH₃", "ωB97M-V": 64.8, "PBE0-D3(BJ)": 60.4, "r²SCAN-D4": 48.3, "LC-ωPBE-D3(BJ)": 68.7, "CCSD(T)": 68.8, "ωB97M-V in C-PCM": 61.1}, {"member": "Si(OH)₃–N(SiH₃)₂", "ωB97M-V": 80.1, "PBE0-D3(BJ)": 80.5, "r²SCAN-D4": 68.7, "LC-ωPBE-D3(BJ)": 83.6, "CCSD(T)": 86.2, "ωB97M-V in C-PCM": 73.8}, {"member": "Si(OH)₃–CH₂SiH₃", "ωB97M-V": 136.3, "PBE0-D3(BJ)": 135.0, "r²SCAN-D4": 125.7, "LC-ωPBE-D3(BJ)": 155.9, "CCSD(T)": 136.8, "ωB97M-V in C-PCM": 125.6}], "agreement": {"margin": 4.0, "all methods": {"on_each_member's_sign": {"agree": 4, "disagree": 0}, "on_each_pair's_order": {"agree": 5, "disagree": 0, "too_close_to_tell": 1}}, "PBE0-D3(BJ) against ωB97M-V": {"on_each_member's_sign": {"agree": 4, "disagree": 0}, "on_each_pair's_order": {"agree": 5, "disagree": 0, "too_close_to_tell": 1}, "mean_difference": -1.1, "mean_absolute_difference_as_percent_of_the_mean_size": 2.1, "mean_absolute_difference_in_changes_between_members_as_percent_of_their_mean_size": 7.0}, "r²SCAN-D4 against ωB97M-V": {"on_each_member's_sign": {"agree": 4, "disagree": 0}, "on_each_pair's_order": {"agree": 5, "disagree": 0, "too_close_to_tell": 1}, "mean_difference": -12.1, "mean_absolute_difference_as_percent_of_the_mean_size": 14.3, "mean_absolute_difference_in_changes_between_members_as_percent_of_their_mean_size": 8.3}, "LC-ωPBE-D3(BJ) against ωB97M-V": {"on_each_member's_sign": {"agree": 4, "disagree": 0}, "on_each_pair's_order": {"agree": 5, "disagree": 0, "too_close_to_tell": 1}, "mean_difference": 9.47, "mean_absolute_difference_as_percent_of_the_mean_size": 11.2, "mean_absolute_difference_in_changes_between_members_as_percent_of_their_mean_size": 21.9}, "CCSD(T) against ωB97M-V": {"on_each_member's_sign": {"agree": 4, "disagree": 0}, "on_each_pair's_order": {"agree": 6, "disagree": 0}, "mean_difference": 3.28, "mean_absolute_difference_as_percent_of_the_mean_size": 3.9, "mean_absolute_difference_in_changes_between_members_as_percent_of_their_mean_size": 7.2}, "ωB97M-V in C-PCM against ωB97M-V": {"on_each_member's_sign": {"agree": 4, "disagree": 0}, "on_each_pair's_order": {"agree": 6, "disagree": 0}, "mean_difference": -6.38, "mean_absolute_difference_as_percent_of_the_mean_size": 7.5, "mean_absolute_difference_in_changes_between_members_as_percent_of_their_mean_size": 8.9}}}]}